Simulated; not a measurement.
{"series": "Adsorption of the compounds MH3 on TiN(111), with a full layer of NH in the places of the next N", "what_changes": "the central atom M", "about": "These values are gathered from the members' own records, and the series may have further members that aren't given here. A pair of members is compared in the methods that have both. The methods disagree on it if two put it in opposite orders, each by more than any stated margin, and it's otherwise too close to tell if one is within that margin. Signs are counted likewise. A percentage is null where the mean size is within the margin. Agreement between methods doesn't show that they're right.", "quantities": [{"quantity": "adsorption energy, in eV", "methods_and_checks": ["Plane-wave PAW DFT, with one adsorbate in a periodic slab's cell. A learned potential proposed the poses, r²SCAN+rVV10 relaxed the best, and the other functionals took its lowest structure, which they relaxed again on metals and left as it was elsewhere, so another form may be lower in them. Each value is for the lowest structure found in which the adsorbate stays whole, counted from the clean slab and the free adsorbate, and is negative for binding. A member that reacted in every start, or in effect in its lowest structure, is missing. Reactions weren't searched for and no barrier was calculated, so a member with no remark on a lower product may be only metastable too. Members can also differ in their cell, as each one's coverage shows, and unlike surfaces in their slab's thickness and in how fully they're ended."], "members": [{"member": "BH3", "note": "1.1 per nm²; B bonded to the surface's N at 1.56 Å, with 1 N–H bond of the slab opened; counted from the monomer, though its vapour can be largely dimers; its class is unchecked against measurements", "r²SCAN+rVV10": -1.35, "rev-vdW-DF2": -1.31, "vdW-DF2": -0.69, "RPBE": -0.72}, {"member": "PH3", "note": "1.1 per nm²; no bond to the surface; its class is unchecked against measurements", "r²SCAN+rVV10": -0.21, "rev-vdW-DF2": -0.2, "vdW-DF2": -0.21}, {"member": "AsH3", "note": "1.1 per nm²; no bond to the surface; its class is unchecked against measurements", "r²SCAN+rVV10": -0.23, "rev-vdW-DF2": -0.2, "vdW-DF2": -0.22}], "agreement": {"margin": 0.05, "all methods": {"on_each_member's_sign": {"agree": 3, "disagree": 0}, "on_each_pair's_order": {"agree": 2, "disagree": 0, "too_close_to_tell": 1}}, "rev-vdW-DF2 against r²SCAN+rVV10": {"on_each_member's_sign": {"agree": 3, "disagree": 0}, "on_each_pair's_order": {"agree": 2, "disagree": 0, "too_close_to_tell": 1}, "mean_difference": 0.0267, "mean_absolute_difference_as_percent_of_the_mean_size": 4.5, "mean_absolute_difference_in_changes_between_members_as_percent_of_their_mean_size": 2.6}, "vdW-DF2 against r²SCAN+rVV10": {"on_each_member's_sign": {"agree": 3, "disagree": 0}, "on_each_pair's_order": {"agree": 2, "disagree": 0, "too_close_to_tell": 1}, "mean_difference": 0.223, "mean_absolute_difference_as_percent_of_the_mean_size": 37.4, "mean_absolute_difference_in_changes_between_members_as_percent_of_their_mean_size": 57.9}}}]}